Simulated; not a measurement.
{"series": "Ordered monolayers: R = phenyl; bare rutile SnO₂(110); 4.66 molecules per nm²", "what_changes": "the head", "about": "These values are gathered from the members' own records, and the series may have further members that aren't given here. A pair of members is compared in the methods that have both. The methods disagree on it if two put it in opposite orders, each by more than any stated margin, and it's otherwise too close to tell if one is within that margin. Signs are counted likewise. A percentage is null where the mean size is within the margin. Agreement between methods doesn't show that they're right.", "quantities": [{"quantity": "the energy of the equation, per molecule, in eV", "methods_and_checks": ["Plane-wave PAW DFT in VASP 6.6.1, at 0 K with no vibrations. rev-vdW-DF2 relaxed the structures, and r²SCAN+rVV10, optB88-vdW and BEEF-vdW are single points on those. These calculations missed our marks against measured monolayers, as their changes of work function are off by 69 to 87%, mostly too negative, and their energies are unchecked. A second, harder search of 55 random layers found a packing over 0.1 eV lower for 3 of them, by up to 0.3 eV (16%). It moved their changes of work function, which depend strongly on the packing, by about 0.14 eV (12%) on average, and by up to 1.6 eV."], "members": [{"member": "R–COOH → RCOO* + H*", "rev-vdW-DF2": -2.25, "r²SCAN+rVV10": -2.56, "optB88-vdW": -2.5, "BEEF-vdW": -1.74}, {"member": "R–OH → RO* + H*", "note": "The layer closes the slab's gap, so electrons pass between the molecules and the slab. These functionals' gaps are too small, so the change of work function may be far off: for a thiol on SnO₂ that transfer made about 1 eV (40%) of it.", "rev-vdW-DF2": -1.71, "r²SCAN+rVV10": -1.87, "optB88-vdW": -1.92, "BEEF-vdW": -1.19}, {"member": "R–PO(OH)₂ → RPO₃H* + H*", "note": "Not every molecule has a bond to the face, going by distances. Protons moved as it relaxed. In each cell the molecules have given 1 to the face, where by the equation they give 2. The values are of the relaxed structure.", "rev-vdW-DF2": -2.74, "r²SCAN+rVV10": -3.09, "optB88-vdW": -3.01, "BEEF-vdW": -2.11}, {"member": "R–SH → RS* + H*", "note": "The layer closes the slab's gap, so electrons pass between the molecules and the slab. These functionals' gaps are too small, so the change of work function may be far off: for a thiol on SnO₂ that transfer made about 1 eV (40%) of it.", "rev-vdW-DF2": -1.53, "r²SCAN+rVV10": -1.71, "optB88-vdW": -1.71}, {"member": "R–SO₃H → RSO₃* + H*", "note": "Not every molecule has a bond to the face, going by distances.", "rev-vdW-DF2": -2.2, "r²SCAN+rVV10": -2.55, "optB88-vdW": -2.48, "BEEF-vdW": -1.72}]}, {"quantity": "the change of work function, in eV", "methods_and_checks": ["Plane-wave PAW DFT in VASP 6.6.1, at 0 K with no vibrations. rev-vdW-DF2 relaxed the structures, and r²SCAN+rVV10, optB88-vdW and BEEF-vdW are single points on those. These calculations missed our marks against measured monolayers, as their changes of work function are off by 69 to 87%, mostly too negative, and their energies are unchecked. A second, harder search of 55 random layers found a packing over 0.1 eV lower for 3 of them, by up to 0.3 eV (16%). It moved their changes of work function, which depend strongly on the packing, by about 0.14 eV (12%) on average, and by up to 1.6 eV."], "members": [{"member": "R–COOH → RCOO* + H*", "rev-vdW-DF2": -1.94, "r²SCAN+rVV10": -1.99, "optB88-vdW": -1.94, "BEEF-vdW": -1.87}, {"member": "R–OH → RO* + H*", "note": "The layer closes the slab's gap, so electrons pass between the molecules and the slab. These functionals' gaps are too small, so the change of work function may be far off: for a thiol on SnO₂ that transfer made about 1 eV (40%) of it.", "rev-vdW-DF2": -2.54, "r²SCAN+rVV10": -2.28, "optB88-vdW": -2.52, "BEEF-vdW": -2.42}, {"member": "R–PO(OH)₂ → RPO₃H* + H*", "note": "Not every molecule has a bond to the face, going by distances. Protons moved as it relaxed. In each cell the molecules have given 1 to the face, where by the equation they give 2. The values are of the relaxed structure.", "rev-vdW-DF2": -2.41, "r²SCAN+rVV10": -2.47, "optB88-vdW": -2.41, "BEEF-vdW": -2.35}, {"member": "R–SH → RS* + H*", "note": "The layer closes the slab's gap, so electrons pass between the molecules and the slab. These functionals' gaps are too small, so the change of work function may be far off: for a thiol on SnO₂ that transfer made about 1 eV (40%) of it.", "rev-vdW-DF2": -2.3, "r²SCAN+rVV10": -2.16, "optB88-vdW": -2.3, "BEEF-vdW": -2.2}, {"member": "R–SO₃H → RSO₃* + H*", "note": "Not every molecule has a bond to the face, going by distances.", "rev-vdW-DF2": -2.01, "r²SCAN+rVV10": -2.05, "optB88-vdW": -2.01, "BEEF-vdW": -1.91}], "agreement": {"margin": 0.3, "all methods": {"on_each_member's_sign": {"agree": 5, "disagree": 0}, "on_each_pair's_order": {"agree": 2, "disagree": 0, "too_close_to_tell": 8}}, "r²SCAN+rVV10 against rev-vdW-DF2": {"on_each_member's_sign": {"agree": 5, "disagree": 0}, "on_each_pair's_order": {"agree": 2, "disagree": 0, "too_close_to_tell": 8}, "mean_difference": 0.05, "mean_absolute_difference_as_percent_of_the_mean_size": 4.9, "mean_absolute_difference_in_changes_between_members_as_percent_of_their_mean_size": 51.9}, "optB88-vdW against rev-vdW-DF2": {"on_each_member's_sign": {"agree": 5, "disagree": 0}, "on_each_pair's_order": {"agree": 5, "disagree": 0, "too_close_to_tell": 5}, "mean_difference": 0.004, "mean_absolute_difference_as_percent_of_the_mean_size": 0.2, "mean_absolute_difference_in_changes_between_members_as_percent_of_their_mean_size": 2.5}, "BEEF-vdW against rev-vdW-DF2": {"on_each_member's_sign": {"agree": 5, "disagree": 0}, "on_each_pair's_order": {"agree": 5, "disagree": 0, "too_close_to_tell": 5}, "mean_difference": 0.09, "mean_absolute_difference_as_percent_of_the_mean_size": 4.0, "mean_absolute_difference_in_changes_between_members_as_percent_of_their_mean_size": 9.4}}}]}